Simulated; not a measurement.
{"series": "Wet etching of SiF₃–NHSiH₃ by H₃O⁺ (hydrolysis)", "what_changes": "the number of explicit waters", "about": "These values are gathered from the members' own records, and the series may have further members that aren't given here. A pair of members is compared in the methods that have both. The methods disagree on it if two put it in opposite orders, each by more than any stated margin, and it's otherwise too close to tell if one is within that margin. Signs are counted likewise. A percentage is null where the mean size is within the margin. Agreement between methods doesn't show that they're right.", "quantities": [{"quantity": "the free-energy barrier at 25 °C, in kJ/mol, as the largest rise from the separate reactants, their complex or an intermediate", "methods_and_checks": ["Each cluster is a free molecule, whose name gives the bond that breaks after a dash, or as atoms 1 and 2 of its SMILES, and one step's rate isn't a film's etch rate. The functionals' values are def2-TZVPD single points by PySCF 2.15.1, in SMD water unless another continuum is named, on B3LYP-D4's structures, which a learned potential proposed, and with B3LYP-D4's vibrations. Any CCSD(T) is Psi4 1.11's DLPNO, with MP2's correction to the basis limit and ωB97M-V's solvation. The separate reactants are the cluster alone, and the etchant with its waters, each at 1 mol/L but for water, which is pure. Every method's barrier is along the path whose top is the lowest found by ωB97M-V, though it may start from a minimum beside that path, and every method's highest free energy is on that same path, which needn't be the lowest by the other methods. These calculations missed their check against measurements. ωB97M-V's barriers are 13 kJ/mol (17%) off on average for molecules in water, and order 49 of 53 clearly different pairs rightly, but its differences are about as far off as the measured ones are large. Against films' etch rates it's 27 kJ/mol (30%) off for Si, Ge and their compounds, and 44 (54%) too low for metals' oxides. It orders only 24 of 35 clear pairs of films rightly, and wrongly makes nitride faster than silica in dilute HF, and Ge slower than Si in H₂O₂.", {"for": ["no further water molecules", "1 further water molecule"], "about": "The continuum alone hydrates a small ion too weakly, so with few waters the separate reactants lie too high, by tens of kJ/mol where there are none, and the levels above them are too low. The barrier can still be much higher, with so little water to carry a proton or hydrate the group that leaves."}, "Water's own path also runs in such a bath, so a barrier above water's doesn't mean that this etchant slows the step.", {"for": ["4 further water molecules"], "about": "H₃O⁺ has to stay beside the bond, and one of its own few waters attacks, so its barrier is probably higher than in a bath. "}], "members": [{"member": "no further water molecules", "note": "Associative.", "ωB97M-V": 90.8, "PBE0-D3(BJ)": 91.7, "r²SCAN-D4": 89.7, "LC-ωPBE-D3(BJ)": 97.5, "CCSD(T)": 91.4, "ωB97M-V in C-PCM": 94.7}, {"member": "1 further water molecule", "note": "Associative.", "ωB97M-V": 54.7, "PBE0-D3(BJ)": 55.3, "r²SCAN-D4": 57.2, "LC-ωPBE-D3(BJ)": 56.7, "CCSD(T)": 51.8, "ωB97M-V in C-PCM": 51.0}, {"member": "2 further water molecules", "note": "Associative.", "ωB97M-V": 53.5, "PBE0-D3(BJ)": 53.1, "r²SCAN-D4": 52.3, "LC-ωPBE-D3(BJ)": 56.6, "CCSD(T)": 55.6, "ωB97M-V in C-PCM": 62.5}, {"member": "3 further water molecules", "note": "Associative. Its record lists a doubt.", "ωB97M-V": 52.9, "PBE0-D3(BJ)": 54.7, "r²SCAN-D4": 49.0, "LC-ωPBE-D3(BJ)": 55.9, "CCSD(T)": 62.2, "ωB97M-V in C-PCM": 72.3}, {"member": "4 further water molecules", "note": "Associative.", "ωB97M-V": 38.3, "PBE0-D3(BJ)": 41.2, "r²SCAN-D4": 37.0, "LC-ωPBE-D3(BJ)": 39.3, "ωB97M-V in C-PCM": 58.7}, {"member": "6 further water molecules", "note": "Associative.", "ωB97M-V": 40.2, "PBE0-D3(BJ)": 40.7, "r²SCAN-D4": 35.0, "LC-ωPBE-D3(BJ)": 45.1, "ωB97M-V in C-PCM": 49.8}], "agreement": {"margin": 4.0, "all methods": {"on_each_member's_sign": {"agree": 6, "disagree": 0}, "on_each_pair's_order": {"agree": 8, "disagree": 4, "too_close_to_tell": 3}}, "PBE0-D3(BJ) against ωB97M-V": {"on_each_member's_sign": {"agree": 6, "disagree": 0}, "on_each_pair's_order": {"agree": 11, "disagree": 0, "too_close_to_tell": 4}, "mean_difference": 1.05, "mean_absolute_difference_as_percent_of_the_mean_size": 2.1, "mean_absolute_difference_in_changes_between_members_as_percent_of_their_mean_size": 6.8}, "r²SCAN-D4 against ωB97M-V": {"on_each_member's_sign": {"agree": 6, "disagree": 0}, "on_each_pair's_order": {"agree": 11, "disagree": 0, "too_close_to_tell": 4}, "mean_difference": -1.7, "mean_absolute_difference_as_percent_of_the_mean_size": 4.6, "mean_absolute_difference_in_changes_between_members_as_percent_of_their_mean_size": 15.3}, "LC-ωPBE-D3(BJ) against ωB97M-V": {"on_each_member's_sign": {"agree": 6, "disagree": 0}, "on_each_pair's_order": {"agree": 11, "disagree": 0, "too_close_to_tell": 4}, "mean_difference": 3.45, "mean_absolute_difference_as_percent_of_the_mean_size": 6.3, "mean_absolute_difference_in_changes_between_members_as_percent_of_their_mean_size": 12.2}, "ωB97M-V in C-PCM against ωB97M-V": {"on_each_member's_sign": {"agree": 6, "disagree": 0}, "on_each_pair's_order": {"agree": 8, "disagree": 1, "too_close_to_tell": 6}, "mean_difference": 9.77, "mean_absolute_difference_as_percent_of_the_mean_size": 20.0, "mean_absolute_difference_in_changes_between_members_as_percent_of_their_mean_size": 54.7}, "CCSD(T) against ωB97M-V": {"on_each_member's_sign": {"agree": 4, "disagree": 0}, "on_each_pair's_order": {"agree": 3, "disagree": 0, "too_close_to_tell": 3}, "mean_difference": 2.28, "mean_absolute_difference_as_percent_of_the_mean_size": 5.9, "mean_absolute_difference_in_changes_between_members_as_percent_of_their_mean_size": 33.2}}}, {"quantity": "the path's highest free energy above the separate reactants at 25 °C, in kJ/mol", "methods_and_checks": ["Each cluster is a free molecule, whose name gives the bond that breaks after a dash, or as atoms 1 and 2 of its SMILES, and one step's rate isn't a film's etch rate. The functionals' values are def2-TZVPD single points by PySCF 2.15.1, in SMD water unless another continuum is named, on B3LYP-D4's structures, which a learned potential proposed, and with B3LYP-D4's vibrations. Any CCSD(T) is Psi4 1.11's DLPNO, with MP2's correction to the basis limit and ωB97M-V's solvation. The separate reactants are the cluster alone, and the etchant with its waters, each at 1 mol/L but for water, which is pure. Every method's barrier is along the path whose top is the lowest found by ωB97M-V, though it may start from a minimum beside that path, and every method's highest free energy is on that same path, which needn't be the lowest by the other methods. These calculations missed their check against measurements. ωB97M-V's barriers are 13 kJ/mol (17%) off on average for molecules in water, and order 49 of 53 clearly different pairs rightly, but its differences are about as far off as the measured ones are large. Against films' etch rates it's 27 kJ/mol (30%) off for Si, Ge and their compounds, and 44 (54%) too low for metals' oxides. It orders only 24 of 35 clear pairs of films rightly, and wrongly makes nitride faster than silica in dilute HF, and Ge slower than Si in H₂O₂.", {"for": ["no further water molecules", "1 further water molecule"], "about": "The continuum alone hydrates a small ion too weakly, so with few waters the separate reactants lie too high, by tens of kJ/mol where there are none, and the levels above them are too low. The barrier can still be much higher, with so little water to carry a proton or hydrate the group that leaves."}, "Water's own path also runs in such a bath, so a barrier above water's doesn't mean that this etchant slows the step.", {"for": ["4 further water molecules"], "about": "H₃O⁺ has to stay beside the bond, and one of its own few waters attacks, so its barrier is probably higher than in a bath. "}], "members": [{"member": "no further water molecules", "ωB97M-V": 76.7, "PBE0-D3(BJ)": 76.5, "r²SCAN-D4": 71.8, "LC-ωPBE-D3(BJ)": 80.6, "CCSD(T)": 79.1, "ωB97M-V in C-PCM": 63.3}, {"member": "1 further water molecule", "ωB97M-V": 54.7, "PBE0-D3(BJ)": 55.3, "r²SCAN-D4": 57.2, "LC-ωPBE-D3(BJ)": 56.7, "CCSD(T)": 51.8, "ωB97M-V in C-PCM": 43.4}, {"member": "2 further water molecules", "ωB97M-V": 53.5, "PBE0-D3(BJ)": 53.1, "r²SCAN-D4": 52.3, "LC-ωPBE-D3(BJ)": 56.6, "CCSD(T)": 55.6, "ωB97M-V in C-PCM": 62.5}, {"member": "3 further water molecules", "ωB97M-V": 52.9, "PBE0-D3(BJ)": 54.7, "r²SCAN-D4": 49.0, "LC-ωPBE-D3(BJ)": 55.9, "CCSD(T)": 62.2, "ωB97M-V in C-PCM": 72.3}, {"member": "4 further water molecules", "ωB97M-V": 38.3, "PBE0-D3(BJ)": 41.2, "r²SCAN-D4": 37.0, "LC-ωPBE-D3(BJ)": 39.3, "ωB97M-V in C-PCM": 58.7}, {"member": "6 further water molecules", "ωB97M-V": 40.2, "PBE0-D3(BJ)": 40.7, "r²SCAN-D4": 35.0, "LC-ωPBE-D3(BJ)": 45.1, "ωB97M-V in C-PCM": 49.8}], "agreement": {"margin": 4.0, "all methods": {"on_each_member's_sign": {"agree": 6, "disagree": 0}, "on_each_pair's_order": {"agree": 6, "disagree": 6, "too_close_to_tell": 3}}, "PBE0-D3(BJ) against ωB97M-V": {"on_each_member's_sign": {"agree": 6, "disagree": 0}, "on_each_pair's_order": {"agree": 11, "disagree": 0, "too_close_to_tell": 4}, "mean_difference": 0.867, "mean_absolute_difference_as_percent_of_the_mean_size": 2.0, "mean_absolute_difference_in_changes_between_members_as_percent_of_their_mean_size": 9.6}, "r²SCAN-D4 against ωB97M-V": {"on_each_member's_sign": {"agree": 6, "disagree": 0}, "on_each_pair's_order": {"agree": 11, "disagree": 0, "too_close_to_tell": 4}, "mean_difference": -2.33, "mean_absolute_difference_as_percent_of_the_mean_size": 6.0, "mean_absolute_difference_in_changes_between_members_as_percent_of_their_mean_size": 22.1}, "LC-ωPBE-D3(BJ) against ωB97M-V": {"on_each_member's_sign": {"agree": 6, "disagree": 0}, "on_each_pair's_order": {"agree": 11, "disagree": 0, "too_close_to_tell": 4}, "mean_difference": 2.98, "mean_absolute_difference_as_percent_of_the_mean_size": 5.7, "mean_absolute_difference_in_changes_between_members_as_percent_of_their_mean_size": 10.7}, "ωB97M-V in C-PCM against ωB97M-V": {"on_each_member's_sign": {"agree": 6, "disagree": 0}, "on_each_pair's_order": {"agree": 6, "disagree": 3, "too_close_to_tell": 6}, "mean_difference": 5.62, "mean_absolute_difference_as_percent_of_the_mean_size": 26.3, "mean_absolute_difference_in_changes_between_members_as_percent_of_their_mean_size": 110.8}, "CCSD(T) against ωB97M-V": {"on_each_member's_sign": {"agree": 4, "disagree": 0}, "on_each_pair's_order": {"agree": 3, "disagree": 0, "too_close_to_tell": 3}, "mean_difference": 2.72, "mean_absolute_difference_as_percent_of_the_mean_size": 7.0, "mean_absolute_difference_in_changes_between_members_as_percent_of_their_mean_size": 50.8}}}]}